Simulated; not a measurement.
{"formula": "Y4Rh", "space_group": "Pm", "property": "Bader charges", "method": {"name": "r²SCAN, with Bader's analysis of the density", "program": "our DFT code", "known_error": "In our tests on over 100 crystals, our DFT code's and VASP's mean charges of an element differed by 0.01 e in the median, and by about 0.3 e at most, in perchlorates, where our DFT code's match a calculation with all the electrons."}, "notes": ["Sites are numbered by element in the order of the structure's list, and are given only where an element's atoms differ by 0.05 e or more.", "A Bader charge is not an oxidation state: in a salt it's usually smaller, and in an alloy it also counts how the atoms share the space.", "Our own script averages the atoms' charges, and gives any maximum of the density on a bond between two like atoms of a non-metal or metalloid to those atoms.", "Electrons between the atoms, as in an electride, count as an atom's unless the density has a maximum there."], "caution": "The crystal's structure or ground state is in some doubt; see the notes after the results.", "structure": {"cell": {"a": 6.372, "b": 9.659, "c": 7.073, "beta": 90.05}, "sites": [["Y", "1a", 0, 0, 0], ["Y", "1a", 0.2124, 0, 0.4984], ["Y", "1b", 0.502, 0.5, 0.57], ["Y", "1b", 0.7012, 0.5, 0.0828], ["Y", "2c", 0.0169, 0.3136, 0.7111], ["Y", "2c", 0.1817, 0.3176, 0.2131], ["Y", "2c", 0.5335, 0.1787, 0.8619], ["Y", "2c", 0.6787, 0.1855, 0.3609], ["Rh", "1a", 0.4099, 0, 0.1565], ["Rh", "1a", 0.8045, 0, 0.6544], ["Rh", "1b", 0.9169, 0.5, 0.4193]], "relaxed_in": "r²SCAN", "starting_structure": "a guess, made by putting other elements into another crystal's structure, and relaxing or resizing it with learned potentials"}, "values": {"mean_charges_e": {"Y": 0.74, "Rh": -2.97}, "charges_of_unlike_sites_e": {"Y1": 1.13, "Y2": 1.1, "Y3": 0.66, "Y4": 0.67, "Y5": 0.55, "Y6": 0.53, "Y7": 0.59, "Y8": 1.0, "Rh1": -2.89, "Rh2": -2.94, "Rh3": -3.07}, "mean_basin_volumes_Å3": {"Y": 26.7, "Rh": 38.2}}, "ground_state": {"method": "r²SCAN", "program": "our DFT code", "energy_above_hull_meV_per_atom": 27, "magnetic_order": "ferromagnetic"}, "notes_on_the_results": {"notes": ["The remaining notes are on the crystal's structure and ground state.", "DFT often gives a metal weak moments that the real one lacks, so this one's may not be real."]}, "run_times": {"this_property": ["Our DFT code, r²SCAN single point with Bader charges (15 atoms, 224 k-points, spin-polarised): 3.1 min on 16 vCPUs (AMD EPYC)."]}}